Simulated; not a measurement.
{"formula": "Ti3Nb3Si2", "space_group": "R32", "property": "Bader charges", "method": {"name": "r²SCAN, with Bader's analysis of the density", "program": "our DFT code", "known_error": "In our tests on over 100 crystals, our DFT code's and VASP's mean charges of an element differed by 0.01 e in the median, and by about 0.3 e at most, in perchlorates, where our DFT code's match a calculation with all the electrons."}, "notes": ["A Bader charge is not an oxidation state: in a salt it's usually smaller, and in an alloy it also counts how the atoms share the space.", "Our own script averages the atoms' charges, and gives any maximum of the density on a bond between two like atoms of a non-metal or metalloid to those atoms.", "Electrons between the atoms, as in an electride, count as an atom's unless the density has a maximum there."], "caution": "The crystal's structure or ground state is in some doubt; see the notes after the results.", "structure": {"cell": {"a": 7.131, "c": 8.748}, "sites": [["Ti", "9d", 0.7457, 0, 0], ["Nb", "9e", 0.2504, 0, 0.5], ["Si", "6c", 0, 0, 0.2531]], "relaxed_in": "r²SCAN", "starting_structure": "a guess, made by putting other elements into another crystal's structure, and relaxing or resizing it with learned potentials"}, "values": {"mean_charges_e": {"Ti": 1.01, "Nb": 0.04, "Si": -1.58}, "mean_basin_volumes_Å3": {"Ti": 11.2, "Nb": 17.7, "Si": 20.8}}, "ground_state": {"method": "r²SCAN", "program": "our DFT code", "energy_above_hull_meV_per_atom": 96, "magnetic_order": "ferromagnetic", "kind_of_order_is_decided_in_this_method": false}, "notes_on_the_results": {"notes": ["The remaining notes are on the crystal's structure and ground state.", "The magnetic order is undecided, since the lowest states are too close to rank with confidence. DFT often gives a metal weak moments that the real one lacks, so this one's may not be real."]}, "run_times": {"this_property": ["Our DFT code, r²SCAN single point with Bader charges (8 atoms, 864 k-points, spin-polarised): 58 s on 16 vCPUs (Intel Xeon)."]}}